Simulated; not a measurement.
{"material": "P6/mmm YSi₂(10-10) on F-43m ZnTe(100)", "family": "metals on semiconductors and insulators", "design": {"substrate": "ZnTe", "film": "YSi2 P6/mmm", "fit": 1}, "method": "One abrupt interface between two stoichiometric slabs in vacuum, at 0 K, with the film strained to the substrate. Each crystal was relaxed beforehand in r²SCAN+rVV10 in VASP. The learned potential PET-MAD ranked its faces and endings, and with D3 chose the arrangement, and but for a ferromagnet set the film's thinning and inner displacements and each slab's far face, which DFT holds as they are. r²SCAN+rVV10 in our DFT code (PAW, 480 eV, dipole correction) relaxed up to 6 Å on each side of the interface, and the same atoms of each slab alone, for up to three pairs of endings. The values are those of the pair with the highest work of separation less what its two cuts cost in the potential. Band edges are those of the unstrained bulk crystals in HSE06, plus any spin–orbit shift from r²SCAN in VASP, lined up by the atoms' potentials in each slab's middle, and followed to the interface along any field there.", "check_against_measurements": {"summary": "The barriers were compared with published measurements on 249 pairs, whatever face was measured and with a pair's two barriers related by its measured gap, and were 0.45 eV off for electrons and 0.53 for holes (root mean square), with the largest misses on wide gaps. Their differences between two substrates under one metal beat predicting none, though for electrons only narrowly without the gaps of over 5 eV, but those between two metals on one substrate didn't: they were 0.44 eV off against 0.38, though 70% of those measured at 0.2 eV or more had the right sign. The works were compared with those of 62 pairs, mostly from liquid drops on ceramics or glass and then raised by 28% (the median by which the solid metals' calculated surface energies exceed their liquids' measured surface tensions), and were 0.76 J/m² too high on average, most of all on nitrides, SiC and diamond, and their differences were worse than predicting none (1.04 against 0.54 J/m²). The dipole is unchecked. Where two metals' barriers were calculated to differ by 0.65 eV or more, the measured difference was typically a third of that, so a ranking of metals is the calculation's, and may not hold in real contacts. The 25 electron barriers that were calculated at 0.6 eV or less, with 1.5 eV or more for holes, were 0.5 eV too low on average. About a fifth of the library was added after this comparison: most of its magnets, ordered alloys and semimetals, every crystal of over 24 atoms, and those with Pr, Nd or a noble gas. Eleven electron barriers with those metals, seven of them Cr's, were then 0.77 eV off, or 0.43 without Cr on BN, which was 2.2 eV too low. Three more were stopped unfinished.", "properties": {"electron barrier": {"bar": "missed, with an error in a change of substrate of 0.63 eV, against a bar of 0.40 and 1.31 for predicting no change", "least_change_taken_as_resolved": "0.65 eV"}, "hole barrier": {"bar": "missed, with an error in a change of substrate of 0.80 eV, against a bar of 0.40 and 1.71 for predicting no change", "least_change_taken_as_resolved": "0.8 eV"}}, "failed": {"a barrier's change between two metals on one substrate": "an error of 0.44 eV, against a bar of 0.40 and 0.38 for predicting no change", "work of separation": "an error in a change of 1.04 J/m², against a bar of 0.45 and 0.54 for predicting no change"}}, "known_limit": "Against measurements of liquid metals on crystals with a gap, this method's works of separation did worse than predicting no change. They are those of ideal, clean faces, and can be many times the measured ones, above all on diamond, SiC and nitrides. Where a line on other endings gives only their values, their warnings weren't printed. Such an ending may have a field, charge in its bands, next to no gap or rearranged atoms, as about half of those in a test of junctions did. Our DFT code often warns that a k-mesh, which is shifted off Γ, lacks the crystal's symmetry. For 107 bulk crystals with that warning, the HSE06 gaps were within 0.1 eV of VASP's. Its effect on the slabs is untested.", "warnings": ["ZnTe's bare levels, and so the dipole, are those of its partly filled plane, and may be far from a real surface's.", "Nothing tests whether the two crystals would react, or whether this interface could be grown. Other faces, endings or oxygen contents can give very different values."], "substrate": {"formula": "ZnTe", "space_group": "F-43m", "lattice_lengths_A": [6.085, 6.085, 6.085], "face": "(100)", "cells_in_the_ending": 2, "outer_planes_before_relaxing": "Zn, Te₂ at 1.5 Å", "hse06_gap_eV": 2.03, "spin_orbit_coupling_included": true, "bare_ionisation_energy_eV": 5.19, "bare_electron_affinity_eV": 3.15}, "film": {"formula": "YSi2", "space_group": "P6/mmm", "lattice_lengths_A": [4.067, 4.067, 3.975], "face": "(10-10)", "cells_in_the_ending": 1, "outer_planes_before_relaxing": "Si, Y at 1.2 Å, Si at 2.3 Å", "bare_work_function_eV": 4.61}, "fit": "9 cells of YSi₂(10-10) on 8 of ZnTe(100), with [1-210] along [001], in 148.1 Å² and 204 atoms; the film is strained by +2.1% and −0.2% in the plane and −0.3% along its normal", "values": {"electron_barrier_eV": 1.69, "hole_barrier_eV": 0.35, "work_of_separation_J_per_m2": 0.49, "shortest_distance_across_A": 2.38, "interface_dipole_eV": -0.23}, "standard_errors": {}, "definitions": {"electron_barrier_eV": "The substrate's conduction edge less the Fermi level.", "hole_barrier_eV": "The Fermi level less the substrate's valence edge.", "work_of_separation_J_per_m2": "The energy to part the interface into two relaxed slabs, with the film still strained.", "shortest_distance_across_A": "The shortest distance between an atom of the substrate and one of the film.", "interface_dipole_eV": "How far joining raises the film's levels against the substrate's, from where a common vacuum level puts them."}, "search": ["the learned potential PET-MAD, with D3's dispersion, relaxed 32 placings of 2 pairs of endings, and has a work of separation of 0.56 J/m² for this one", "ZnTe(100) is made neutral by a partly filled outer plane, and ends, before relaxing and in 2 cells of its face, in Zn, Te₂ at 1.5 Å", "YSi₂ ends, before relaxing and in one cell of its face, in Si, Y at 1.2 Å, Si at 2.3 Å"], "other_endings": ["in the same DFT with ZnTe ending in Te, Zn₂ at 1.5 Å, which ranks 0.54 J/m² behind: electron barrier 0.39 eV, hole barrier 1.64 eV, dipole +0.08 eV and work of separation 0.18 J/m²"], "bonding": "shortest distance across 2.38 Å (Si–Zn, the film's atom first); contacts within 1.17 times their covalent radii and 0.7 Å of both atoms' shortest: Si–Zn 4.7 per nm² at 2.38–2.64 Å, Si–Te 0.7 per nm² at 2.83 Å, Y–Zn 1.4 per nm² at 3.09–3.16 Å, Y–Te 0.7 per nm² at 3.30 Å", "structure": {"cell_A": [[8.606, 8.606, 0.0], [-8.606, 8.606, 0.0], [0.0, 0.0, 44.8]], "symbols": "Zn Te Te Zn Zn Te Te Zn Zn Te Te Zn Zn Te Te Zn Zn Te Te Zn Zn Te Te Zn Zn Te Te Zn Zn Te Te Zn Zn Te Te Zn Zn Te Te Zn Zn Te Te Zn Zn Te Te Zn Zn Te Te Zn Zn Te Te Zn Zn Te Te Zn Zn Te Te Zn Zn Te Te Zn Zn Te Te Zn Zn Te Te Zn Zn Te Te Zn Zn Te Te Zn Zn Te Te Zn Zn Te Te Zn Zn Te Te Zn Si Y Si Si Y Si Si Y Si Si Y Si Si Y Si Si Y Si Si Y Si Si Y Si Si Y Si Si Y Si Si Y Si Si Y Si Si Y Si Si Y Si Si Y Si Si Y Si Si Y Si Si Y Si Si Y Si Si Y Si Si Y Si Si Y Si Si Y Si Si Y Si Si Y Si Si Y Si Si Y Si Si Y Si Si Y Si Si Y Si Si Y Si Si Y Si Si Y Si Si Y Si Si Y Si Si Y Si", "substrate_atoms": 96, "positions_from_the_learned_potential_A": [[-4.31, 4.31, 6.98], [0.0, 6.18, 7.02], [0.0, 2.44, 7.02], [-2.15, 6.45, 8.61], [-2.15, 2.15, 8.62], [-2.16, 4.3, 10.15], [2.17, 4.3, 10.15], [-4.3, 4.3, 11.68], [0.0, 4.3, 11.68], [0.0, 6.45, 13.2], [0.0, 2.15, 13.2], [-2.15, 6.45, 14.72], [-2.15, 2.15, 14.72], [-2.15, 4.3, 16.24], [2.15, 4.3, 16.24], [-4.3, 4.3, 17.76], [0.0, 4.3, 17.76], [-0.01, 6.44, 19.26], [-0.0, 2.15, 19.3], [-2.12, 6.38, 20.86], [6.47, 10.71, 20.85], [-2.13, 4.2, 22.4], [2.44, 4.42, 22.35], [0.24, 4.05, 23.64], [-0.0, 0.01, 6.98], [-4.3, 10.48, 7.02], [-4.3, 6.74, 7.02], [-6.45, 10.76, 8.61], [-6.45, 6.46, 8.62], [-6.47, 8.61, 10.15], [-2.14, 8.61, 10.15], [-8.61, 8.61, 11.68], [-4.3, 8.61, 11.68], [-4.3, 10.76, 13.2], [-4.3, 6.45, 13.2], [2.15, 2.15, 14.72], [-6.45, 6.45, 14.72], [-6.45, 8.61, 16.24], [-2.15, 8.61, 16.24], [-8.61, 8.61, 17.76], [-4.3, 8.61, 17.76], [-4.31, 10.75, 19.33], [-4.29, 6.45, 19.31], [2.13, 2.23, 20.87], [2.11, 15.0, 20.78], [-6.81, 8.56, 22.35], [-1.96, 8.58, 22.35], [-4.41, 8.66, 23.08], [-0.0, 8.61, 6.98], [4.31, 10.48, 7.02], [4.3, 6.74, 7.02], [2.16, 10.76, 8.61], [2.15, 6.46, 8.62], [2.14, 8.61, 10.15], [6.47, 8.61, 10.15], [0.0, 8.61, 11.68], [4.3, 8.61, 11.68], [4.3, 10.76, 13.2], [4.3, 6.45, 13.2], [2.15, 10.76, 14.72], [2.15, 6.45, 14.72], [2.15, 8.61, 16.24], [6.45, 8.61, 16.24], [0.0, 8.61, 17.76], [4.3, 8.61, 17.76], [4.36, 10.74, 19.25], [4.32, 6.46, 19.26], [2.13, 10.79, 20.6], [2.16, 6.48, 20.75], [1.84, 8.69, 22.13], [6.22, 8.57, 22.44], [3.89, 9.34, 23.59], [4.3, 4.31, 6.98], [0.0, 14.78, 7.02], [0.0, 11.05, 7.02], [-2.15, 15.06, 8.61], [-2.15, 10.76, 8.62], [-2.16, 12.91, 10.15], [2.17, 12.91, 10.15], [4.3, 4.3, 11.68], [0.0, 12.91, 11.68], [0.0, 15.06, 13.2], [0.0, 10.76, 13.2], [6.45, 6.45, 14.72], [-2.15, 10.76, 14.72], [-2.15, 12.91, 16.24], [2.15, 12.91, 16.24], [4.3, 4.3, 17.76], [0.0, 12.91, 17.76], [-0.05, 15.07, 19.29], [-0.07, 10.78, 19.23], [6.43, 6.44, 20.86], [-2.14, 10.78, 20.87], [-2.11, 12.95, 22.44], [2.42, 12.82, 22.2], [0.24, 12.59, 23.61], [-5.22, 6.74, 37.82], [0.52, 15.35, 36.74], [0.52, 12.48, 35.55], [1.96, 13.91, 34.35], [-0.92, 13.91, 33.16], [1.95, 13.91, 32.05], [-5.22, 6.74, 30.87], [0.51, 15.36, 29.77], [0.54, 12.5, 28.56], [1.88, 13.98, 27.33], [-0.94, 13.96, 26.19], [1.95, 13.9, 25.02], [-2.35, 9.6, 37.82], [-5.21, 9.61, 36.74], [-5.22, 6.75, 35.55], [-3.78, 8.17, 34.35], [-6.65, 8.17, 33.16], [-3.78, 8.18, 32.05], [-2.35, 9.61, 30.87], [-5.23, 9.61, 29.77], [-5.29, 6.73, 28.57], [-3.93, 8.24, 27.45], [-6.67, 8.21, 25.56], [-3.6, 8.1, 25.23], [0.52, 12.47, 37.82], [-2.35, 12.48, 36.74], [-2.35, 9.61, 35.55], [-0.91, 11.04, 34.35], [-3.78, 11.04, 33.16], [-0.91, 11.05, 32.05], [0.52, 12.48, 30.87], [-2.35, 12.48, 29.74], [-2.32, 9.6, 28.54], [-0.89, 11.09, 27.37], [-3.79, 11.05, 26.19], [-0.93, 10.96, 25.09], [-2.35, 3.87, 37.82], [3.39, 12.48, 36.74], [3.39, 9.61, 35.55], [4.82, 11.04, 34.35], [1.95, 11.04, 33.16], [4.82, 11.05, 32.05], [-2.35, 3.87, 30.87], [3.39, 12.47, 29.74], [3.4, 9.61, 28.57], [4.8, 10.99, 27.3], [1.96, 11.04, 26.18], [4.88, 11.13, 25.0], [0.52, 6.74, 37.82], [-2.35, 6.74, 36.74], [-2.35, 3.88, 35.55], [-0.91, 5.3, 34.35], [-3.78, 5.31, 33.16], [-0.91, 5.31, 32.05], [0.52, 6.74, 30.87], [-2.35, 6.74, 29.75], [-2.38, 3.85, 28.54], [-0.86, 5.31, 27.45], [-3.84, 5.3, 26.2], [-1.01, 5.43, 25.19], [3.39, 9.6, 37.82], [0.52, 9.61, 36.74], [0.52, 6.75, 35.55], [1.96, 8.17, 34.35], [-0.92, 8.17, 33.16], [1.95, 8.18, 32.05], [3.39, 9.61, 30.87], [0.53, 9.62, 29.75], [0.59, 6.76, 28.57], [2.02, 8.18, 27.36], [-0.81, 8.21, 26.16], [2.03, 8.17, 25.02], [0.52, 1.0, 37.82], [6.26, 9.61, 36.74], [6.26, 6.75, 35.55], [7.69, 8.17, 34.35], [4.82, 8.17, 33.16], [7.69, 8.18, 32.05], [0.52, 1.01, 30.87], [6.27, 9.61, 29.74], [6.29, 6.76, 28.57], [7.73, 8.18, 27.29], [4.86, 8.11, 26.26], [7.63, 8.2, 24.95], [3.39, 3.87, 37.82], [0.52, 3.87, 36.74], [0.52, 1.01, 35.55], [1.96, 2.44, 34.35], [-0.92, 2.44, 33.16], [1.95, 2.44, 32.05], [3.39, 3.87, 30.87], [0.51, 3.87, 29.76], [0.53, 0.97, 28.56], [1.92, 2.42, 27.34], [-0.93, 2.42, 26.22], [1.92, 2.49, 25.05], [6.26, 6.74, 37.82], [3.39, 6.74, 36.74], [3.39, 3.88, 35.55], [4.82, 5.3, 34.35], [1.95, 5.31, 33.16], [4.82, 5.31, 32.05], [6.26, 6.74, 30.87], [3.4, 6.73, 29.77], [3.36, 3.87, 28.55], [4.84, 5.3, 27.39], [2.0, 5.35, 26.09], [4.86, 5.27, 25.08]], "relaxed_positions_A": [[-4.31, 4.31, 6.98], [0.0, 6.18, 7.02], [0.0, 2.44, 7.02], [-2.15, 6.45, 8.61], [-2.15, 2.15, 8.62], [-2.16, 4.3, 10.15], [2.17, 4.3, 10.15], [-4.3, 4.3, 11.68], [0.0, 4.3, 11.68], [0.0, 6.45, 13.2], [0.0, 2.15, 13.2], [-2.15, 6.45, 14.72], [-2.15, 2.15, 14.72], [-2.15, 4.3, 16.24], [2.15, 4.3, 16.24], [-4.3, 4.3, 17.76], [0.0, 4.3, 17.76], [0.01, 6.44, 19.26], [0.0, 2.14, 19.32], [-2.1, 6.37, 20.85], [6.48, 10.71, 20.88], [-2.08, 4.21, 22.43], [2.49, 4.42, 22.36], [0.31, 4.05, 23.67], [-0.0, 0.01, 6.98], [-4.3, 10.48, 7.02], [-4.3, 6.74, 7.02], [-6.45, 10.76, 8.61], [-6.45, 6.46, 8.62], [-6.47, 8.61, 10.15], [-2.14, 8.61, 10.15], [-8.61, 8.61, 11.68], [-4.3, 8.61, 11.68], [-4.3, 10.76, 13.2], [-4.3, 6.45, 13.2], [2.15, 2.15, 14.72], [-6.45, 6.45, 14.72], [-6.45, 8.61, 16.24], [-2.15, 8.61, 16.24], [-8.61, 8.61, 17.76], [-4.3, 8.61, 17.76], [-4.3, 10.76, 19.34], [-4.28, 6.45, 19.32], [2.14, 2.23, 20.88], [2.12, 15.01, 20.78], [-6.83, 8.55, 22.36], [-1.96, 8.57, 22.35], [-4.42, 8.63, 23.03], [-0.0, 8.61, 6.98], [4.31, 10.48, 7.02], [4.3, 6.74, 7.02], [2.16, 10.76, 8.61], [2.15, 6.46, 8.62], [2.14, 8.61, 10.15], [6.47, 8.61, 10.15], [0.0, 8.61, 11.68], [4.3, 8.61, 11.68], [4.3, 10.76, 13.2], [4.3, 6.45, 13.2], [2.15, 10.76, 14.72], [2.15, 6.45, 14.72], [2.15, 8.61, 16.24], [6.45, 8.61, 16.24], [0.0, 8.61, 17.76], [4.3, 8.61, 17.76], [4.37, 10.74, 19.26], [4.33, 6.46, 19.27], [2.13, 10.79, 20.58], [2.17, 6.47, 20.76], [1.82, 8.7, 22.12], [6.19, 8.53, 22.49], [3.85, 9.33, 23.62], [4.3, 4.31, 6.98], [0.0, 14.78, 7.02], [0.0, 11.05, 7.02], [-2.15, 15.06, 8.61], [-2.15, 10.76, 8.62], [-2.16, 12.91, 10.15], [2.17, 12.91, 10.15], [4.3, 4.3, 11.68], [0.0, 12.91, 11.68], [0.0, 15.06, 13.2], [0.0, 10.76, 13.2], [6.45, 6.45, 14.72], [-2.15, 10.76, 14.72], [-2.15, 12.91, 16.24], [2.15, 12.91, 16.24], [4.3, 4.3, 17.76], [0.0, 12.91, 17.76], [-0.03, 15.07, 19.28], [-0.07, 10.78, 19.22], [6.44, 6.41, 20.85], [-2.12, 10.78, 20.88], [-2.07, 12.95, 22.45], [2.45, 12.82, 22.2], [0.28, 12.59, 23.62], [-5.22, 6.75, 37.77], [0.52, 15.36, 36.69], [0.51, 12.5, 35.5], [1.95, 13.93, 34.3], [-0.92, 13.93, 33.11], [1.95, 13.93, 32.0], [-5.22, 6.76, 30.83], [0.51, 15.37, 29.74], [0.55, 12.52, 28.52], [1.9, 13.96, 27.31], [-0.95, 13.96, 26.18], [1.98, 13.9, 25.0], [-2.35, 9.62, 37.77], [-5.22, 9.63, 36.69], [-5.23, 6.76, 35.5], [-3.79, 8.19, 34.3], [-6.66, 8.19, 33.11], [-3.79, 8.19, 32.0], [-2.35, 9.63, 30.83], [-5.26, 9.62, 29.72], [-5.29, 6.73, 28.52], [-3.91, 8.23, 27.46], [-6.7, 8.2, 25.64], [-3.65, 8.11, 25.23], [0.51, 12.49, 37.77], [-2.35, 12.49, 36.69], [-2.36, 9.63, 35.5], [-0.92, 11.06, 34.3], [-3.79, 11.06, 33.11], [-0.92, 11.06, 32.0], [0.51, 12.5, 30.83], [-2.35, 12.49, 29.71], [-2.33, 9.62, 28.49], [-0.9, 11.11, 27.39], [-3.8, 11.07, 26.2], [-0.93, 10.97, 25.11], [-2.35, 3.88, 37.77], [3.38, 12.49, 36.69], [3.38, 9.63, 35.5], [4.82, 11.06, 34.3], [1.95, 11.06, 33.11], [4.82, 11.06, 32.0], [-2.35, 3.89, 30.83], [3.38, 12.49, 29.72], [3.38, 9.6, 28.53], [4.78, 11.0, 27.34], [1.95, 11.05, 26.23], [4.86, 11.11, 25.05], [0.51, 6.75, 37.77], [-2.35, 6.76, 36.69], [-2.36, 3.89, 35.5], [-0.92, 5.32, 34.3], [-3.79, 5.32, 33.11], [-0.92, 5.32, 32.0], [0.51, 6.76, 30.83], [-2.36, 6.75, 29.71], [-2.4, 3.87, 28.49], [-0.88, 5.3, 27.43], [-3.81, 5.32, 26.18], [-0.99, 5.45, 25.17], [3.38, 9.62, 37.77], [0.52, 9.63, 36.69], [0.51, 6.76, 35.5], [1.95, 8.19, 34.3], [-0.92, 8.19, 33.11], [1.95, 8.19, 32.0], [3.38, 9.63, 30.83], [0.54, 9.62, 29.73], [0.55, 6.78, 28.52], [1.98, 8.19, 27.36], [-0.87, 8.2, 26.18], [1.99, 8.16, 25.03], [0.51, 1.01, 37.77], [6.25, 9.63, 36.69], [6.25, 6.76, 35.5], [7.69, 8.19, 34.3], [4.82, 8.19, 33.11], [7.69, 8.19, 32.0], [0.51, 1.02, 30.83], [6.25, 9.62, 29.72], [6.3, 6.77, 28.52], [7.7, 8.19, 27.26], [4.84, 8.13, 26.29], [7.62, 8.23, 24.92], [3.38, 3.88, 37.77], [0.52, 3.89, 36.69], [0.51, 1.02, 35.5], [1.95, 2.45, 34.3], [-0.92, 2.45, 33.11], [1.95, 2.46, 32.0], [3.38, 3.89, 30.83], [0.5, 3.88, 29.72], [0.5, 0.95, 28.51], [1.9, 2.42, 27.36], [-0.94, 2.44, 26.24], [1.91, 2.47, 25.07], [6.25, 6.75, 37.77], [3.38, 6.76, 36.69], [3.38, 3.89, 35.5], [4.82, 5.32, 34.3], [1.95, 5.32, 33.11], [4.82, 5.32, 32.0], [6.25, 6.76, 30.83], [3.39, 6.76, 29.75], [3.34, 3.88, 28.5], [4.84, 5.31, 27.41], [1.98, 5.34, 26.15], [4.82, 5.33, 25.12]], "largest_force_eV_per_A": 0.024}, "run_times": ["structure search with the learned potential PET-MAD and D3 (204 atoms): 308 s on 16 vCPUs (AMD EPYC).", "r²SCAN+rVV10 potentials and edges of a bulk crystal in our DFT code (2 atoms): 4 s on 16 vCPUs (AMD EPYC).", "HSE06 band edges of a bulk crystal in our DFT code (2 atoms): 26 s on 16 vCPUs (Intel Xeon).", "r²SCAN+rVV10 relaxation of a slab in our DFT code, 5 runs (96 to 204 atoms): 84 to 1,056 s each on 16 vCPUs (AMD EPYC, Intel Xeon).", "r²SCAN+rVV10 single point of a slab in our DFT code, 2 runs (204 atoms): 404 to 557 s each on 60 vCPUs (AMD EPYC).", "r²SCAN+rVV10 single point of a slab in our DFT code, 3 runs (96 to 108 atoms): 89 to 198 s each on 16 vCPUs (AMD EPYC)."]}